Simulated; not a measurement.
{"formula": "Ba3Al10GeO20", "space_group": "C2/m", "property": "orbital make-up of the electronic states", "method": {"name": "r²SCAN, with Löwdin's projections of the states", "program": "our DFT code", "known_error": "In our tests on 61 crystals, our DFT code and VASP agreed within 0.05 eV on a centre and 1 point on a share nine times in ten, but another choice of orbitals often changes a share by 10 to 60% of itself, and typically moves a centre by 0.1 eV, or by 0.3 for an early metal's d and 0.7 for a metal's p."}, "notes": ["Our DFT code projects the states on free atoms' orbitals, made orthogonal by Löwdin's method, and our own script averages over energy, so counts and shares are approximate.", "A shell's centre is the mean energy of the middle 80% of its filled states, over all its element's atoms, and its marks are the means around their 10% and 90% points. Its count includes its share of the bonds, so a formally empty shell has one too.", "What a shell has below the lowest energy that is counted, as in the 2s bands of N, O and F, is left out, so its count can be short.", "Energies are from the valence-band top, and states are counted down to −12 eV, or −17 for Ba 5p and Ge 4s. A shell may have gaps between its marks, so its centre is a mean and needn't be a level. Weight in a distant band can pull a mark far out, and the centre too.", "The shares of the highest filled and the lowest empty state are means over any states that are degenerate with them. Those within 0.3 eV can differ, since a flatter band nearby can outweigh that state.", "The empty d shell of Ba is projected on for the shares, and not for the counts.", "The d shell of Ba is wide enough to take in part of the neighbours' states, so its weight in the filled states can be too high.", "These states are calculated without spin–orbit coupling, which would split Ba 5p.", "The remaining notes are on the crystal's structure and ground state.", "The gap in r²SCAN is typically 20 to 30% too narrow, by our tests."], "caution": "Some of these results are doubtful; see the notes after them.", "structure": {"cell": {"a": 15.6, "b": 11.344, "c": 4.956, "beta": 107.66}, "sites": [["Ba", "2a", 0, 0, 0], ["Ba", "4i", 0.2785, 0, 0.2527], ["Al", "4h", 0, 0.366, 0.5], ["Al", "8j", 0.1359, 0.2888, 0.1656], ["Al", "8j", 0.1466, 0.14, 0.6609], ["Ge", "2b", 0, 0.5, 0], ["O", "4i", 0.1056, 0, 0.5364], ["O", "4i", 0.4376, 0, 0.6157], ["O", "8j", 0.0693, 0.3809, 0.8922], ["O", "8j", 0.0855, 0.2569, 0.4387], ["O", "8j", 0.138, 0.1526, 0.0039], ["O", "8j", 0.2392, 0.3572, 0.3091]], "relaxed_in": "r²SCAN", "starting_structure": "a guess, made by putting other elements into another crystal's structure, and relaxing or resizing it with learned potentials"}, "values": {"filled_shells": {"Ba 5p": {"electrons_per_atom": 5.9, "centre_eV": -10.03, "lower_mark_eV": -10.2, "upper_mark_eV": -8.7}, "Al 3p": {"electrons_per_atom": 0.7, "centre_eV": -3.25, "lower_mark_eV": -5.5, "upper_mark_eV": -1.4}, "Ge 4s": {"electrons_per_atom": 0.6, "centre_eV": -7.16, "lower_mark_eV": -7.5, "upper_mark_eV": -5.6}, "Ge 4p": {"electrons_per_atom": 1.0, "centre_eV": -4.26, "lower_mark_eV": -5.4, "upper_mark_eV": -2.2}, "O 2p": {"electrons_per_atom": 5.2, "centre_eV": -2.18, "lower_mark_eV": -4.9, "upper_mark_eV": -0.5}}, "shares_within_0.3_eV_of_the_valence_band_top_percent": {"O 2p": 96, "Al 3p": 1, "Ba 5d": 1, "the rest": 2}, "shares_within_0.3_eV_of_the_conduction_band_bottom_percent": {"Ba 5d": 7, "O 2p": 6, "Ge 4s": 4, "Al 3p": 3, "the rest": 80}, "shares_of_the_highest_filled_state_percent": {"O 2p": 97, "Al 3p": 1, "the rest": 1}, "shares_of_the_lowest_empty_state_percent": {"Ba 5d": 6, "O 2p": 4, "Ge 4s": 4, "Al 3p": 1, "the rest": 86}}, "ground_state": {"method": "r²SCAN", "program": "our DFT code", "energy_above_hull_meV_per_atom": 0, "magnetic_order": "none"}, "notes_on_the_results": {"notes": ["The highest energy at which Ba 5p holds most of the states is −9.81 eV, and the next band begins 2.50 eV above that.", "The rest of the states lies in shells that aren't named, such as most elements' outer s, or in no orbital, as between the atoms. At the conduction-band bottom it is so large that the named shells are a poor description. Most metals' empty p shells aren't projected on, so their neighbours' counts and shares take in part of that weight."]}, "run_times": {"this_property": ["Our DFT code, r²SCAN single point with density of states, 2 runs (34 atoms, 54 k-points, 432-point k-mesh for the density of states): 47 to 58 s each on 16 vCPUs (AMD EPYC).", "Of these, the runs added for the analysis of the shells (methods run: r²SCAN) used 15 vCPU-minutes.", "Of these, the runs added for the analysis of the band edges (methods run: r²SCAN) used 13 vCPU-minutes.", "A calculation may also rest on runs that weren't added for it."]}}